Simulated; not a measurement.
{"series": "Paramagnetic pairs with Si on a site of As in zinc-blende GaAs, at the charge -1", "what_changes": "its partner (a small v is a vacancy)", "about": "These values are gathered from the members' own records, and the series may have further members that aren't given here. A pair of members is compared in the methods that have both. The methods disagree on it if two put it in opposite orders, each by more than any stated margin, and it's otherwise too close to tell if one is within that margin. Signs are counted likewise. A percentage is null where the mean size is within the margin. Agreement between methods doesn't show that they're right.", "quantities": [{"quantity": "the principal hyperfine coupling of ⁷⁵As, for the shell and along the axis where it's largest in HSE06, in MHz", "methods_and_checks": ["These are calculated by DFT in VASP, in HSE06, a dielectric-dependent PBE0, r²SCAN and PBEsol, all at HSE06's static structure, with no spin–orbit coupling. Even in the hybrids, a small isotropic part can be off by tens of per cent or more for that reason, as each record's tests on radicals show. Each cell has one k-point. For the same spin density a coupling goes as 1/S. Against measured couplings, HSE06's median error in size was 7% for nuclei other than transition-metal guests' own, which passed our check, and 39% for those, which missed it: d³ and d⁵ ions were too small, and the d⁷ and d⁸ ions of Co, Ni and Cu too large."], "members": [{"member": "O_As, S = 1/2", "note": "never the lowest charge. In PBEsol this coupling differs between the one k-point and a mesh by 11% of the larger.", "HSE06": 134.0, "DD-PBE0": 119.0, "r²SCAN": 138.0, "PBEsol": 104.0}, {"member": "Si_As, S = 1/2", "note": "its spin is spread widely. In PBEsol this coupling differs between the one k-point and a mesh by 23% of the larger.", "HSE06": 59.1, "DD-PBE0": 48.6, "r²SCAN": 61.0, "PBEsol": 46.0}, {"member": "Zn_Ga, S = 1/2", "HSE06": 68.4, "DD-PBE0": 61.1, "r²SCAN": 71.9, "PBEsol": 58.5}, {"member": "v_As, S = 1/2", "note": "never the lowest charge", "HSE06": 161.0, "DD-PBE0": 152.0, "r²SCAN": 164.0, "PBEsol": 144.0}, {"member": "v_Ga, S = 1/2", "note": "its own record has a further note; never the lowest charge. Another structure, with the spin shared otherwise, is lower in HSE06 at this one k-point, though perhaps not on a mesh.", "HSE06": 696.0, "DD-PBE0": 591.0, "r²SCAN": 654.0}]}, {"quantity": "the principal hyperfine coupling of ⁶⁹Ga, for the shell and along the axis where it's largest in HSE06, in MHz", "methods_and_checks": ["These are calculated by DFT in VASP, in HSE06, a dielectric-dependent PBE0, r²SCAN and PBEsol, all at HSE06's static structure, with no spin–orbit coupling. Even in the hybrids, a small isotropic part can be off by tens of per cent or more for that reason, as each record's tests on radicals show. Each cell has one k-point. For the same spin density a coupling goes as 1/S. Against measured couplings, HSE06's median error in size was 7% for nuclei other than transition-metal guests' own, which passed our check, and 39% for those, which missed it: d³ and d⁵ ions were too small, and the d⁷ and d⁸ ions of Co, Ni and Cu too large."], "members": [{"member": "O_As, S = 1/2", "note": "never the lowest charge", "HSE06": 1977.0, "DD-PBE0": 1682.0, "r²SCAN": 1914.0, "PBEsol": 1410.0}, {"member": "Si_As, S = 1/2", "note": "its spin is spread widely. In PBEsol this coupling differs between the one k-point and a mesh by 23% of the larger.", "HSE06": -161.0, "DD-PBE0": -103.0, "PBEsol": -57.2}, {"member": "Zn_Ga, S = 1/2", "note": "In PBEsol this coupling differs between the one k-point and a mesh by 19% of the larger.", "HSE06": 38.2, "DD-PBE0": 36.2, "r²SCAN": 40.1, "PBEsol": 37.1}, {"member": "v_As, S = 1/2", "note": "never the lowest charge. In PBEsol this coupling differs between the one k-point and a mesh by 10% of the larger.", "HSE06": 2272.0, "DD-PBE0": 2063.0, "r²SCAN": 2180.0, "PBEsol": 1881.0}, {"member": "v_Ga, S = 1/2", "note": "its own record has a further note; never the lowest charge. Another structure, with the spin shared otherwise, is lower in HSE06 at this one k-point, though perhaps not on a mesh. In PBEsol this coupling differs between the one k-point and a mesh by 25% of the larger.", "HSE06": 72.4, "DD-PBE0": 73.4, "r²SCAN": 76.0}]}]}